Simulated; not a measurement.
{"film": "amorphous In–Ga oxide (In:Ga = 1:2)", "defect": "one added Cl", "series": "Added Cl atoms in amorphous In–Ga oxide (In:Ga = 1:2), from site to site", "method": "Plane-wave PAW DFT in our DFT code, at the one k-point (¼, ¼, ¼) and at the film's own fixed lattice. r²SCAN found the structures, with the middle of a smooth cutoff at 330 eV in the searches and then at 540 eV. HSE06, DD-PBE0 and HISS are single points at those structures, at 510 eV. DD-PBE0 has 1/ε∞ = 0.284 of exact exchange, by the film's calculated ε∞, and HISS is a double range-separated hybrid. An even number of electrons was relaxed without spin, and then tested for a lower magnetic state in r²SCAN, but not in the hybrids. \"HSE06, relaxed\" is no single point, but has each structure converged again in HSE06. At each charge DFT relaxed starting structures about the site. Where a first round of those gave a form of the wanted sort, with an even number of electrons, a learned potential proposed more. The lowest form of that sort was taken, which needn't be the lowest in the cell. Where hops were searched, it then settled, step by step, into any lower minimum that it reaches with its charge kept, either over less than 0.2 eV or, if that minimum is no hop away, by a way no higher than its lowest hop. The film wasn't annealed about it. Only the ion Cl⁻ was searched, between the film's atoms or in the place of an O that it pushes out. The first starts lay within about 3.5 Å of the chosen O, and were followed wherever they relaxed to. A hop moves the defect by over 1.5 Å, or changes which anions are bonded to each other. It keeps its charge all the way, and in r²SCAN has a barrier back of at least 0.15 eV. Ways on which the charge leaves for a band weren't aimed at, and don't count. A move of under 2.5 Å counts only if the ion both loses a metal and gains one. Changing places with an O was hardly searched. A hop may only cross the void that it's in, and leaving that can take several times as much, so the lowest doesn't show how mobile it is. A hop's barrier is r²SCAN's highest saddle over the start, with no zero-point energy or correction for images. Where it has several, those within 0.1 eV of that one were tested too, and some lower ones, as where its prefactor is large. Its rate adds the waiting time over any of them that lengthens the wait by a quarter or more in some method. An untested one may still be the slowest. A rate is along that one way, and counts no time in any minimum but the start. A hop's end may fall further. A single hop may be undone, so these aren't the activation energies of diffusion. Climbing-image nudged elastic bands (NEBs) ran towards the likeliest neighbouring minima. A saddle was sought at each hump, and any that converged was relaxed down both sides, until saddles, or NEBs with no hump, joined the two ends, or a few rounds had run. The lowest hops found are given, with each sort of end in turn. Rates are from harmonic transition-state theory with quantum modes and no thermal expansion, times Skodje and Truhlar's tunnelling factor for a parabolic barrier. A prefactor is one saddle's rate divided by exp(−barrier/kT), so it includes the zero-point energy, which the barrier leaves out. Every method's rate has r²SCAN's prefactor, in which any other mode within 15 cm⁻¹ of zero counts as 15. The modes are the whole cell's, at the lower cutoff. Structures and charges are r²SCAN's. A way that was still unjoined after a few rounds of NEBs was dropped, unless those put it under every joined hop, in which case more were run. In, Ga and Zn count as bonded to O, F or N within 2.65, 2.35 and 2.5 Å, and to Cl within 0.35 more. Two anions are bonded within 2.1 Å, or 2.3 with Cl. A metal's count of O leaves out an added O₂. Its bond to O is broken or made if it passes that length by 0.15 Å on both sides.", "film's_making": "The film is modelled by 8 cubic, periodic and stoichiometric cells of 180 atoms, with no surface and no hydrogen of their own. A learned potential cooled each from a melt, at 10 K/ps from 1,900 to 700 K, at no pressure. r²SCAN relaxed the cells to zero pressure, though a cube keeps a shear stress of about 1 GPa, and aged them: it put a vacancy (neutral, and +2) or a proton at each O, or a hydride beside each metal atom, relaxed, undid that and relaxed again, and kept any form that was over 0.04 eV lower with no O–O or metal–metal bond. A wider search can still find lower ones. A sputtered or ALD film isn't made so, and its structure may differ.", "known_errors": "At 14 sites of seven such defects in two compositions, r²SCAN's search was repeated with about twice the starts and paths. Two, of F and Cl in an O's place, found lower starts and hadn't ended. Of the others' 14 lowest barriers, eight stayed within 0.05 eV, and six fell, by 3 to 23%, so a lower hop is often missed. Converged again in cells four times as large, in r²SCAN at the lower cutoff, 13 barriers moved by 0.06 eV (root mean square; 4% of their mean), and one of them by about 20%. Another, which moves 26 atoms, didn't converge there. At the same structures, 94 r²SCAN barriers, none of them O₂'s, differed in VASP by 0.05 eV (root mean square; 4% of their mean), and the oxide ion's by 9%. Against the RPA at the same structures, 131 barriers of F, Cl, N₂ and the oxide ion differed by 8% in r²SCAN, 4% in HSE06, 5% in DD-PBE0 and 14% in HISS (root mean squares, over their mean of 1.3 eV). These defects' prefactors weren't tested, and nor was the harmonic approximation.", "lab_check": "We know of no measured barrier or rate that is surely this defect's, so these values are unchecked.", "cell": {"atoms": "In24 Ga48 O108", "side_Å": 12.97, "film's_density_g/cm³": 5.82}, "site": "cell 3, site 164, an O that was chosen at random, apart from its cell's others", "charges": [{"charge": "−1", "start": {"it_is": "a chloride ion", "its_anions": [{"atom": "Cl", "its_metals_(and_how_many_O_each_has)": "Ga at 2.62 Å (4 O), In at 2.81 Å (5 O), In at 2.83 Å (6 O)", "Bader_charge_e": -0.72}]}, "search": "42 relaxations at neighbouring places, 45 NEBs and 32 saddles, some of which may be the same", "hops": [{"hop": "Cl moves to another place", "its_move_Å": 3.37, "its_metals": {"kept": "Ga", "lost": "In2", "gained": "Ga"}, "saddles_on_the_way": 3, "film's_change": {"furthest_move": "Cl by 3.37 Å", "move_over_0.5_Å": "1 Cl, 2 Ga and 11 O", "bonds_broken": "1 In–O and 7 Ga–O", "bonds_made": "3 In–O and 6 Ga–O"}, "saddle": {"its_unstable_mode_moves_most": "Cl", "its_anions": [{"atom": "Cl", "its_metals_(and_how_many_O_each_has)": "Ga at 2.24 Å (4 O), In at 2.70 Å (5 O), In at 2.74 Å (6 O)", "Bader_charge_e": -0.66}], "atoms_within_3.5_Å_of_the_moving_Cl_xyz": "Cl 0.00 0.00 0.00; Ga 1.13 1.92 -0.20; O 1.85 1.08 1.52; O -0.95 -1.72 -1.83; In -0.53 0.18 -2.65; In -0.86 -2.60 0.13; O 0.08 2.06 -1.83; O -2.47 -1.06 0.65; O 0.10 -2.19 1.92; In 1.82 -1.04 2.22; O -1.13 1.72 2.62", "imaginary_wavenumber_cm⁻¹": 101}, "end": {"it_is": "a chloride ion", "its_anions": [{"atom": "Cl", "its_metals_(and_how_many_O_each_has)": "Ga at 2.48 Å (4 O), Ga at 2.53 Å (4 O)", "Bader_charge_e": -0.7}]}, "end_over_the_start_eV": {"r²SCAN": 0.77, "HSE06": 0.74, "DD-PBE0": 0.73, "HISS": 0.71, "HSE06, relaxed": 0.74}, "barrier_eV": {"r²SCAN": 2.16, "HSE06": 2.27, "DD-PBE0": 2.31, "HISS": 2.47, "HSE06, relaxed": 2.25}, "barrier's_range_across_methods": {"eV": 0.31, "percent_of_their_mean": 13}, "zero-point_change_eV": -0.04, "rates": {"100 °C": {"prefactor_THz": 17.0, "log10_of_the_rate_per_second": {"r²SCAN": -16.0, "HSE06": -17.4, "DD-PBE0": -18.0, "HISS": -20.2, "HSE06, relaxed": -17.2}, "range_in_decades": 4.1}, "250 °C": {"prefactor_THz": 14.0, "log10_of_the_rate_per_second": {"r²SCAN": -7.7, "HSE06": -8.7, "DD-PBE0": -9.1, "HISS": -10.7, "HSE06, relaxed": -8.5}, "range_in_decades": 3.0}, "400 °C": {"prefactor_THz": 13.0, "log10_of_the_rate_per_second": {"r²SCAN": -3.1, "HSE06": -3.9, "DD-PBE0": -4.2, "HISS": -5.4, "HSE06, relaxed": -3.7}, "range_in_decades": 2.3}}, "notes": ["Much of the cell rearranges on the way, so its barrier and prefactor may depend strongly on the cell's size."]}, {"hop": "Cl moves to another place", "its_move_Å": 2.84, "its_metals": {"kept": "InGa", "lost": "In", "gained": "none"}, "saddles_on_the_way": 3, "film's_change": {"furthest_move": "Cl by 2.84 Å", "move_over_0.5_Å": "1 Cl, 5 O and 3 Ga", "bonds_broken": "1 In–O and 5 Ga–O", "bonds_made": "1 In–O and 5 Ga–O"}, "saddle": {"its_unstable_mode_moves_most": "Cl", "its_anions": [{"atom": "Cl", "its_metals_(and_how_many_O_each_has)": "Ga at 2.23 Å (3 O), In at 2.41 Å (4 O)", "Bader_charge_e": -0.62}], "atoms_within_3.5_Å_of_the_moving_Cl_xyz": "Cl 0.00 0.00 0.00; Ga -0.66 0.98 1.89; In -1.43 -0.91 -1.70; O 2.08 -0.04 -1.82; O 1.95 1.78 1.05; Ga 2.30 1.54 -0.74; O 0.45 0.01 2.91; O -1.84 -2.35 -0.29; O -2.44 1.10 1.54; O -0.34 0.32 -3.15; O 1.10 2.68 -1.57; Ga 3.03 -1.30 -0.88; O -0.18 -2.33 -2.57; O -1.13 3.30 0.03", "imaginary_wavenumber_cm⁻¹": 80}, "end": {"it_is": "a chloride ion", "its_anions": [{"atom": "Cl", "its_metals_(and_how_many_O_each_has)": "Ga at 2.32 Å (3 O), In at 2.39 Å (4 O)", "Bader_charge_e": -0.62}]}, "end_over_the_start_eV": {"r²SCAN": 1.23, "HSE06": 1.16, "DD-PBE0": 1.16, "HISS": 1.13, "HSE06, relaxed": 1.14}, "barrier_eV": {"r²SCAN": 2.3, "HSE06": 2.32, "DD-PBE0": 2.35, "HISS": 2.48, "HSE06, relaxed": 2.33}, "barrier's_range_across_methods": {"eV": 0.18, "percent_of_their_mean": 8}, "zero-point_change_eV": -0.04, "rates": {"100 °C": {"prefactor_THz": 38.0, "log10_of_the_rate_per_second": {"r²SCAN": -17.5, "HSE06": -17.7, "DD-PBE0": -18.1, "HISS": -20.0, "HSE06, relaxed": -17.8}, "range_in_decades": 2.5}, "250 °C": {"prefactor_THz": 34.0, "log10_of_the_rate_per_second": {"r²SCAN": -8.7, "HSE06": -8.8, "DD-PBE0": -9.1, "HISS": -10.4, "HSE06, relaxed": -8.9}, "range_in_decades": 1.8}, "400 °C": {"prefactor_THz": 32.0, "log10_of_the_rate_per_second": {"r²SCAN": -3.7, "HSE06": -3.8, "DD-PBE0": -4.1, "HISS": -5.1, "HSE06, relaxed": -3.9}, "range_in_decades": 1.4}}}], "barriers_of_the_other_hops_that_were_found,_in_r²SCAN_at_the_lower_cutoff_eV": [2.54, 2.99, 3.01], "notes": ["While its hops were searched, it settled 0.41 eV under the first search's lowest form, in r²SCAN, and they start from there."]}], "note_on_the_runs": "A run of rough relaxations has up to four, with the time of all and the steps of the longest.", "run_times": ["rough r²SCAN relaxations of a search, in our DFT code, 12 runs (181 atoms): 173 to 1,677 s each on 4 vCPUs (AMD EPYC, AMD EPYC 9755, Intel Xeon).", "rough r²SCAN bands, with their saddles and descents, in our DFT code, 45 runs (181 atoms): 334 to 8,066 s each on 4 vCPUs (AMD EPYC, AMD EPYC 9755, Intel Xeon).", "r²SCAN saddle search and single point, in our DFT code, 2 runs (181 atoms): 420 to 440 s each on 8 vCPUs (AMD EPYC 9755, Intel Xeon).", "single points in HSE06, DD-PBE0, HISS, with the search for lower states, in our DFT code, 4 runs (181 atoms): 40 to 58 s each on one H100.", "HSE06 saddle search and single point, in our DFT code, 2 runs (181 atoms): 31 to 37 s each on one H100.", "r²SCAN relaxation and single point, in our DFT code, 2 runs (181 atoms): 171 to 373 s each on 8 vCPUs (AMD EPYC, Intel Xeon).", "HSE06 relaxation and single point, in our DFT code, 2 runs (181 atoms): 24 to 40 s each on one H100.", "the whole cell's rough r²SCAN force constants, by finite differences, in our DFT code, 3 runs (181 atoms): 217 to 227 s each on one H100."]}